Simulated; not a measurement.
{"formula": "Ca2Mg3Cd", "space_group": "P6_3/mmc", "property": "plasma frequency and Fermi velocity", "method": {"name": "r²SCAN", "program": "The DFT code and BoltzTraP2 26.3.1", "known_error": "In our tests on 28 metals, its plasma frequencies missed the measured ones by 13% in the median and were mostly too high, most of all in the magnets Fe and FeSn, at 1.7 and 2.6 times the measured."}, "notes": ["BoltzTraP2 interpolated the bands from 2464 irreducible k-points. The sums over the Fermi surface are at 300 K, without spin–orbit coupling. The plasma frequency is Drude's, unscreened. All electrons are taken to have one mean free path λ, which isn't calculated. Correlations that make electrons heavier are left out."], "caution": "The crystal's structure or ground state is in some doubt; see the notes after the results.", "structure": {"cell": {"a": 6.146, "c": 9.877}, "sites": [["Ca", "4f", "1/3", "2/3", 0.0598], ["Mg", "6h", 0.8337, 0.6674, 0.25], ["Cd", "2a", 0, 0, 0]], "relaxed_in": "r²SCAN", "starting_structure": "a guess, made by putting other elements into another crystal's structure, and relaxing or resizing it with learned potentials"}, "values": {"plasma_frequency_eV": 3.86, "rms_fermi_velocity_1e5_m_per_s": 5.47, "resistivity_times_mean_free_path_1e-16_ohm_m2": 19.2, "lowest_plasma_frequency_eV": 3.77, "highest_plasma_frequency_eV": 4.02, "resistivity_times_mean_free_path_along_best_axis_1e-16_ohm_m2": 18.1, "resistivity_times_mean_free_path_along_worst_axis_1e-16_ohm_m2": 19.8}, "ground_state": {"method": "r²SCAN", "program": "dft", "energy_above_hull_meV_per_atom": 0, "magnetic_order": "none"}, "notes_on_the_results": {"notes": ["The plasma frequency is 3.77 eV in the ab plane and 4.02 along c, with a root mean square of 3.86. On their own k-mesh, these sums have 0.51 states per eV and atom at the Fermi level.", "The resistivity times λ is 19.8 × 10⁻¹⁶ Ω m² in the ab plane and 18.1 along c, with a harmonic mean of 19.2.", "The remaining notes are on the crystal's structure and ground state.", "Learned potentials relaxed some other structures of this formula and put them higher, and DFT didn't calculate them, so one may still be lower."]}, "run_times": {"this_property": ["r²SCAN single point with band energies (12 atoms, 196 k-points, bands at 30 k-points): 35 s on 4 vCPUs (Intel Xeon).", "r²SCAN single point with band energies, 11 runs (12 atoms, 196 k-points): from 13 s (bands at 64 k-points) to 56 s (bands at 1,232 k-points) on 16 vCPUs (Intel Xeon), summing to 5.0 min.", "BoltzTraP2, band interpolation and Boltzmann transport, 6 runs (12 atoms, 8 bands): from 3 s (30 irreducible k-points) to 48 s (2,464 irreducible k-points) on 4 vCPUs (AMD EPYC), summing to 76 s.", "Together these used 88 vCPU-minutes."]}}